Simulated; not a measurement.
{"series": "Pairs of an interstitial H with a defect on a site of Zr in zircon-type ZrSiO4, at the charge 0", "what_changes": "the partner", "about": "These values are gathered from the members' own records, and the series may have further members that aren't given here. A pair of members is compared in the methods that have both. The methods disagree on it if two put it in opposite orders, each by more than any stated margin, and it's otherwise too close to tell if one is within that margin. Signs are counted likewise. A percentage is null where the mean size is within the margin. Agreement between methods doesn't show that they're right.", "quantities": [{"quantity": "the relaxation volume, in Å³", "methods_and_checks": ["Plane-wave PAW DFT, from supercells' stresses, with each method on its own lattice. Against measurements, and as a share of their mean size, HSE06 missed the volumes of 12 dopants in Si, Ge, GaAs and diamond by 20% on average, the pressure shifts of 16 levels in Si, Ge, GaAs and InP by 19%, and the traceless dipoles of 6 defects in Si and diamond by 26%, with every clear sign right. Most of those levels' shifts are largely the band's own. No other host was checked, and so no oxide or nitride."], "members": [{"member": "La on a site of Zr", "HSE06": 19.2, "DD-r²SCAN": 18.9, "r²SCAN": 19.0, "HSEsol": 18.2}, {"member": "Y on a site of Zr", "HSE06": 10.0, "DD-r²SCAN": 9.7, "r²SCAN": 9.8}], "agreement": {"margin": 0.7, "all methods": {"on_each_member's_sign": {"agree": 2, "disagree": 0}, "on_each_pair's_order": {"agree": 1, "disagree": 0}}, "DD-r²SCAN against HSE06": {"on_each_member's_sign": {"agree": 2, "disagree": 0}, "on_each_pair's_order": {"agree": 1, "disagree": 0}, "mean_difference": -0.3, "mean_absolute_difference_as_percent_of_the_mean_size": 2.1, "mean_absolute_difference_in_changes_between_members_as_percent_of_their_mean_size": 0.0}, "r²SCAN against HSE06": {"on_each_member's_sign": {"agree": 2, "disagree": 0}, "on_each_pair's_order": {"agree": 1, "disagree": 0}, "mean_difference": -0.2, "mean_absolute_difference_as_percent_of_the_mean_size": 1.4, "mean_absolute_difference_in_changes_between_members_as_percent_of_their_mean_size": 0.0}}}]}